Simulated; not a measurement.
{"series": "Clusters of 4 atoms on a free monolayer of MoS₂, with one top S in 16 missing", "what_changes": "the metal", "about": "These values are gathered from the members' own records, and the series may have further members that aren't given here. A pair of members is compared in the methods that have both. The methods disagree on it if two put it in opposite orders, each by more than any stated margin, and it's otherwise too close to tell if one is within that margin. Signs are counted likewise. A percentage is null where the mean size is within the margin. Agreement between methods doesn't show that they're right.", "quantities": [{"quantity": "heaped less flat, for the whole cluster (positive if flat is lower), in eV", "methods_and_checks": ["Slab DFT in our DFT code, on the lowest flat and heaped clusters that a search with learned potentials and DFT found. Each semilocal method relaxed those, and any hybrid's or VASP's values are single points. A positive binding is a gain. One that breaks or much stretches a bond of the slab counts as reacted, and is used only where no other was found, or where most clusters react. A cluster is heaped if an atom sits on top of others, or stands over 1.2 Å above one and clearly further from the slab, so an upright one counts. Any other is called flat, and can be tilted, puckered or even three-dimensional. Either may be a saddle. This method missed our own marks against measurements. In r²SCAN+rVV10, dimers' binding on metals had a median error of 47% (0.09 eV; always guessing the measured median gives 34%), too strong in 6 of 14, with the right sign in 10 of 11 changes over 0.1 eV. Lone atoms' binding, nearly all on metals, had a median error of 26% (0.53 eV; always guessing the measured median gives 15%), too strong in 21 of 26, with the right sign in 48 of 62 changes over 0.1 eV. Whether the flat cluster of six is the lower gave the observed wetting in 50 of 59 pairs, and wrongly said 'wets' in 9 and 'does not wet' in 0, while guessing that metals alone are wetted gets 50. No nitride, silica or passivated face was among these. The search can miss a form's lowest cluster, and the slab, its mesh or a sheet's cell can be too small. A search of twice the effort from another seed, on 25 random pairs whose surface mostly stays intact, ended over 0.1 eV lower for 8 of 129 structures and as much higher for 1 (by at most 1.2 eV, or 11% of that one's binding against free atoms). It found 6 forms that the first hadn't, and missed 3. With a denser mesh (and a metal one layer thicker) or a wider sheet, the binding per atom of 12 clusters of four against free atoms moved by at most 0.09 eV (2%). Heaped less flat moved by at most 0.11 eV (10% of its mean size), but for one case whose new search missed the lowest heap, by 2.0 eV."], "members": [{"member": "Ag", "note": "Its flat form's atoms differ in height by 1.9 Å, so that form isn't a level layer. Its own record lists doubts.", "r²SCAN+rVV10": -0.48, "PBEsol": -0.37, "rev-vdW-DF2": -0.23, "HSE06+D3(BJ)": -0.52}, {"member": "Al", "note": "Its flat form's atoms differ in height by 1.5 Å, so that form isn't a level layer. Its own record lists doubts.", "r²SCAN+rVV10": -0.55, "PBEsol": -0.37, "rev-vdW-DF2": -0.2, "HSE06+D3(BJ)": -0.44}, {"member": "Cu", "note": "Its flat form's atoms differ in height by 1.5 Å, so that form isn't a level layer. Its own record lists doubts.", "r²SCAN+rVV10": -0.62, "PBEsol": -0.58, "rev-vdW-DF2": -0.53, "HSE06+D3(BJ)": -0.52}, {"member": "Fe", "note": "Its flat form's atoms differ in height by 1.2 Å, so that form isn't a level layer. A reacted structure lies 1.2 eV lower in r²SCAN+rVV10. Its own record lists doubts.", "r²SCAN+rVV10": -0.33, "PBEsol": -0.46, "rev-vdW-DF2": -0.53, "HSE06+D3(BJ)": -0.22, "r²SCAN+rVV10 in VASP": -0.34}, {"member": "In", "note": "Its flat form's atoms differ in height by 1.7 Å, so that form isn't a level layer. Its own record lists doubts.", "r²SCAN+rVV10": 0.24, "PBEsol": 0.21, "rev-vdW-DF2": 0.26, "HSE06+D3(BJ)": 0.37}, {"member": "Ir", "note": "Its own record lists doubts.", "r²SCAN+rVV10": -1.66, "PBEsol": -1.35, "rev-vdW-DF2": -1.69, "HSE06+D3(BJ)": -1.31}, {"member": "Mn", "note": "Its flat form's atoms differ in height by 1.3 Å, so that form isn't a level layer. Its own record lists doubts.", "r²SCAN+rVV10": 0.09, "PBEsol": -0.53, "rev-vdW-DF2": -0.66, "HSE06+D3(BJ)": 1.14}, {"member": "Mo", "note": "Its flat form's atoms differ in height by 1.6 Å, so that form isn't a level layer. A reacted structure lies 2.5 eV lower in r²SCAN+rVV10. Its own record lists doubts.", "r²SCAN+rVV10": -0.18, "PBEsol": -0.17, "rev-vdW-DF2": -0.13, "HSE06+D3(BJ)": -0.24}, {"member": "Nb", "note": "Its flat form's atoms differ in height by 1.1 Å, so that form isn't a level layer. A reacted structure lies 3.1 eV lower in r²SCAN+rVV10. Its own record lists doubts.", "r²SCAN+rVV10": 0.75, "PBEsol": 0.76, "rev-vdW-DF2": 0.49, "HSE06+D3(BJ)": 0.88}, {"member": "Ni", "note": "Its own record lists doubts.", "r²SCAN+rVV10": -0.11, "PBEsol": 0.74, "rev-vdW-DF2": 0.13, "HSE06+D3(BJ)": -0.92}, {"member": "Pd", "note": "Its flat form's atoms differ in height by 1.6 Å, so that form isn't a level layer. Its own record lists doubts.", "r²SCAN+rVV10": 0.61, "PBEsol": 0.54, "rev-vdW-DF2": 0.57, "HSE06+D3(BJ)": 1.07}, {"member": "Pt", "note": "Its flat form's atoms differ in height by 1.8 Å, so that form isn't a level layer. Its own record lists doubts.", "r²SCAN+rVV10": -1.05, "PBEsol": -1.45, "rev-vdW-DF2": -1.08, "HSE06+D3(BJ)": -0.63}, {"member": "Re", "note": "Its flat form's atoms differ in height by 1.5 Å, so that form isn't a level layer. A reacted structure lies 0.9 eV lower in r²SCAN+rVV10. Its own record lists doubts.", "r²SCAN+rVV10": -1.53, "PBEsol": -1.85, "rev-vdW-DF2": -1.74, "HSE06+D3(BJ)": -1.48}, {"member": "Rh", "note": "A reacted structure lies 0.9 eV lower in r²SCAN+rVV10. Its own record lists doubts.", "r²SCAN+rVV10": 0.15, "PBEsol": 0.36, "rev-vdW-DF2": -0.02, "HSE06+D3(BJ)": 0.41}, {"member": "Ru", "note": "A reacted structure lies 1.2 eV lower in r²SCAN+rVV10. Its own record lists doubts.", "r²SCAN+rVV10": -0.33, "PBEsol": -0.1, "rev-vdW-DF2": -0.52, "HSE06+D3(BJ)": 0.06}, {"member": "Sb", "note": "Its flat form's atoms differ in height by 1.3 Å, so that form isn't a level layer. Its own record lists doubts.", "r²SCAN+rVV10": -2.25, "HSE06+D3(BJ)": -2.95}, {"member": "Sn", "note": "Its flat form's atoms differ in height by 2.0 Å, so that form isn't a level layer. Its own record lists doubts.", "r²SCAN+rVV10": 0.16, "PBEsol": 0.33, "rev-vdW-DF2": 0.25, "HSE06+D3(BJ)": 0.33}, {"member": "Ta", "note": "Its flat form's atoms differ in height by 1.2 Å, so that form isn't a level layer. A reacted structure lies 3.7 eV lower in r²SCAN+rVV10. Its own record lists doubts.", "r²SCAN+rVV10": 0.89, "PBEsol": 0.93, "rev-vdW-DF2": 0.57, "HSE06+D3(BJ)": 1.14}, {"member": "Ti", "note": "Its flat form's atoms differ in height by 1.1 Å, so that form isn't a level layer. A reacted structure lies 3.5 eV lower in r²SCAN+rVV10. Its own record lists doubts.", "r²SCAN+rVV10": 0.98, "PBEsol": 1.22, "rev-vdW-DF2": 0.96, "HSE06+D3(BJ)": 1.05}, {"member": "W", "note": "Its flat form's atoms differ in height by 1.6 Å, so that form isn't a level layer. A reacted structure lies 1.8 eV lower in r²SCAN+rVV10. Its own record lists doubts.", "r²SCAN+rVV10": -0.69, "PBEsol": -0.6, "rev-vdW-DF2": -0.54, "HSE06+D3(BJ)": -0.72}, {"member": "Zn", "note": "Its flat form's atoms differ in height by 1.8 Å, so that form isn't a level layer. Its own record lists doubts.", "r²SCAN+rVV10": -0.28, "PBEsol": -0.12, "HSE06+D3(BJ)": -0.18}], "agreement": {"margin": 0.05, "all methods": {"on_each_member's_sign": {"agree": 17, "disagree": 3, "too_close_to_tell": 1}, "on_each_pair's_order": {"agree": 153, "disagree": 43, "too_close_to_tell": 14}}, "HSE06+D3(BJ) against r²SCAN+rVV10": {"on_each_member's_sign": {"agree": 20, "disagree": 1}, "on_each_pair's_order": {"agree": 178, "disagree": 22, "too_close_to_tell": 10}, "mean_difference": 0.12, "mean_absolute_difference_as_percent_of_the_mean_size": 41.6, "mean_absolute_difference_in_changes_between_members_as_percent_of_their_mean_size": 40.4}, "PBEsol against r²SCAN+rVV10": {"on_each_member's_sign": {"agree": 18, "disagree": 2}, "on_each_pair's_order": {"agree": 163, "disagree": 18, "too_close_to_tell": 9}, "mean_difference": 0.054, "mean_absolute_difference_as_percent_of_the_mean_size": 36.1, "mean_absolute_difference_in_changes_between_members_as_percent_of_their_mean_size": 38.0}, "rev-vdW-DF2 against r²SCAN+rVV10": {"on_each_member's_sign": {"agree": 16, "disagree": 2, "too_close_to_tell": 1}, "on_each_pair's_order": {"agree": 146, "disagree": 14, "too_close_to_tell": 11}, "mean_difference": -0.0516, "mean_absolute_difference_as_percent_of_the_mean_size": 30.4, "mean_absolute_difference_in_changes_between_members_as_percent_of_their_mean_size": 31.9}}}, {"quantity": "binding per atom, against lone adatoms, in eV", "methods_and_checks": ["Slab DFT in our DFT code, on the lowest flat and heaped clusters that a search with learned potentials and DFT found. Each semilocal method relaxed those, and any hybrid's or VASP's values are single points. A positive binding is a gain. One that breaks or much stretches a bond of the slab counts as reacted, and is used only where no other was found, or where most clusters react. A cluster is heaped if an atom sits on top of others, or stands over 1.2 Å above one and clearly further from the slab, so an upright one counts. Any other is called flat, and can be tilted, puckered or even three-dimensional. Either may be a saddle. This method missed our own marks against measurements. In r²SCAN+rVV10, dimers' binding on metals had a median error of 47% (0.09 eV; always guessing the measured median gives 34%), too strong in 6 of 14, with the right sign in 10 of 11 changes over 0.1 eV. Lone atoms' binding, nearly all on metals, had a median error of 26% (0.53 eV; always guessing the measured median gives 15%), too strong in 21 of 26, with the right sign in 48 of 62 changes over 0.1 eV. Whether the flat cluster of six is the lower gave the observed wetting in 50 of 59 pairs, and wrongly said 'wets' in 9 and 'does not wet' in 0, while guessing that metals alone are wetted gets 50. No nitride, silica or passivated face was among these. The search can miss a form's lowest cluster, and the slab, its mesh or a sheet's cell can be too small. A search of twice the effort from another seed, on 25 random pairs whose surface mostly stays intact, ended over 0.1 eV lower for 8 of 129 structures and as much higher for 1 (by at most 1.2 eV, or 11% of that one's binding against free atoms). It found 6 forms that the first hadn't, and missed 3. With a denser mesh (and a metal one layer thicker) or a wider sheet, the binding per atom of 12 clusters of four against free atoms moved by at most 0.09 eV (2%). Heaped less flat moved by at most 0.11 eV (10% of its mean size), but for one case whose new search missed the lowest heap, by 2.0 eV."], "members": [{"member": "Ag", "note": "The lone adatom sits in the cell's one vacancy, so a binding against lone adatoms or smaller clusters sets one cluster on one vacancy against parts that each have their own. It's far weaker than the binding of an atom that arrives over the perfect sheet, and a negative value doesn't mean that the atoms repel. Its flat form's atoms differ in height by 1.9 Å, so that form isn't a level layer. Its own record lists doubts.", "r²SCAN+rVV10": -0.48, "PBEsol": -0.46, "rev-vdW-DF2": -0.42, "HSE06+D3(BJ)": -0.68}, {"member": "Al", "note": "The lone adatom sits in the cell's one vacancy, so a binding against lone adatoms or smaller clusters sets one cluster on one vacancy against parts that each have their own. It's far weaker than the binding of an atom that arrives over the perfect sheet, and a negative value doesn't mean that the atoms repel. Its flat form's atoms differ in height by 1.5 Å, so that form isn't a level layer. Its own record lists doubts.", "r²SCAN+rVV10": 0.01, "PBEsol": 0.17, "rev-vdW-DF2": 0.19, "HSE06+D3(BJ)": -0.21}, {"member": "Au", "note": "The lone adatom sits in the cell's one vacancy, so a binding against lone adatoms or smaller clusters sets one cluster on one vacancy against parts that each have their own. It's far weaker than the binding of an atom that arrives over the perfect sheet, and a negative value doesn't mean that the atoms repel. Its own record lists doubts.", "r²SCAN+rVV10": -0.54, "PBEsol": -0.48, "rev-vdW-DF2": -0.43, "HSE06+D3(BJ)": -0.82}, {"member": "Bi", "note": "The lone adatom sits in the cell's one vacancy, so a binding against lone adatoms or smaller clusters sets one cluster on one vacancy against parts that each have their own. It's far weaker than the binding of an atom that arrives over the perfect sheet, and a negative value doesn't mean that the atoms repel. Its own record lists doubts.", "r²SCAN+rVV10": -0.66, "PBEsol": -0.73, "rev-vdW-DF2": -0.59, "HSE06+D3(BJ)": -0.99}, {"member": "Cu", "note": "The lone adatom sits in the cell's one vacancy, so a binding against lone adatoms or smaller clusters sets one cluster on one vacancy against parts that each have their own. It's far weaker than the binding of an atom that arrives over the perfect sheet, and a negative value doesn't mean that the atoms repel. Its flat form's atoms differ in height by 1.5 Å, so that form isn't a level layer. Its own record lists doubts.", "r²SCAN+rVV10": -0.2, "PBEsol": -0.19, "rev-vdW-DF2": -0.23, "HSE06+D3(BJ)": -0.44}, {"member": "Fe", "note": "The lone adatom sits in the cell's one vacancy, so a binding against lone adatoms or smaller clusters sets one cluster on one vacancy against parts that each have their own. It's far weaker than the binding of an atom that arrives over the perfect sheet, and a negative value doesn't mean that the atoms repel. Its flat form's atoms differ in height by 1.2 Å, so that form isn't a level layer. A reacted structure lies 1.2 eV lower in r²SCAN+rVV10. Its own record lists doubts.", "r²SCAN+rVV10": -0.37, "PBEsol": -0.06, "rev-vdW-DF2": -0.16, "HSE06+D3(BJ)": -0.95}, {"member": "In", "note": "The lone adatom sits in the cell's one vacancy, so a binding against lone adatoms or smaller clusters sets one cluster on one vacancy against parts that each have their own. It's far weaker than the binding of an atom that arrives over the perfect sheet, and a negative value doesn't mean that the atoms repel. Its flat form's atoms differ in height by 1.7 Å, so that form isn't a level layer. Its own record lists doubts.", "r²SCAN+rVV10": -0.28, "PBEsol": -0.14, "rev-vdW-DF2": -0.24, "HSE06+D3(BJ)": -0.41}, {"member": "Ir", "note": "The lone adatom sits in the cell's one vacancy, so a binding against lone adatoms or smaller clusters sets one cluster on one vacancy against parts that each have their own. It's far weaker than the binding of an atom that arrives over the perfect sheet, and a negative value doesn't mean that the atoms repel. Its own record lists doubts.", "r²SCAN+rVV10": 0.02, "PBEsol": 0.2, "rev-vdW-DF2": 0.09, "HSE06+D3(BJ)": -0.3}, {"member": "Mn", "note": "The lone adatom sits in the cell's one vacancy, so a binding against lone adatoms or smaller clusters sets one cluster on one vacancy against parts that each have their own. It's far weaker than the binding of an atom that arrives over the perfect sheet, and a negative value doesn't mean that the atoms repel. Its flat form's atoms differ in height by 1.3 Å, so that form isn't a level layer. Its own record lists doubts.", "r²SCAN+rVV10": -1.09, "PBEsol": -0.73, "rev-vdW-DF2": -0.81, "HSE06+D3(BJ)": -1.42}, {"member": "Mo", "note": "The lone adatom sits in the cell's one vacancy, so a binding against lone adatoms or smaller clusters sets one cluster on one vacancy against parts that each have their own. It's far weaker than the binding of an atom that arrives over the perfect sheet, and a negative value doesn't mean that the atoms repel. Its flat form's atoms differ in height by 1.6 Å, so that form isn't a level layer. A reacted structure lies 2.5 eV lower in r²SCAN+rVV10. Its own record lists doubts.", "r²SCAN+rVV10": -0.06, "PBEsol": 0.35, "rev-vdW-DF2": 0.28, "HSE06+D3(BJ)": -0.48}, {"member": "Nb", "note": "The lone adatom sits in the cell's one vacancy, so a binding against lone adatoms or smaller clusters sets one cluster on one vacancy against parts that each have their own. It's far weaker than the binding of an atom that arrives over the perfect sheet, and a negative value doesn't mean that the atoms repel. Its flat form's atoms differ in height by 1.1 Å, so that form isn't a level layer. A reacted structure lies 3.1 eV lower in r²SCAN+rVV10. Its own record lists doubts.", "r²SCAN+rVV10": -0.63, "PBEsol": -0.3, "rev-vdW-DF2": -0.42, "HSE06+D3(BJ)": -0.89}, {"member": "Ni", "note": "The lone adatom sits in the cell's one vacancy, so a binding against lone adatoms or smaller clusters sets one cluster on one vacancy against parts that each have their own. It's far weaker than the binding of an atom that arrives over the perfect sheet, and a negative value doesn't mean that the atoms repel. Its own record lists doubts.", "r²SCAN+rVV10": -0.5, "PBEsol": -0.36, "rev-vdW-DF2": -0.57, "HSE06+D3(BJ)": -0.72}, {"member": "Pd", "note": "The lone adatom sits in the cell's one vacancy, so a binding against lone adatoms or smaller clusters sets one cluster on one vacancy against parts that each have their own. It's far weaker than the binding of an atom that arrives over the perfect sheet, and a negative value doesn't mean that the atoms repel. Its flat form's atoms differ in height by 1.6 Å, so that form isn't a level layer. Its own record lists doubts.", "r²SCAN+rVV10": -1.2, "PBEsol": -1.12, "rev-vdW-DF2": -1.17, "HSE06+D3(BJ)": -1.34}, {"member": "Pt", "note": "The lone adatom sits in the cell's one vacancy, so a binding against lone adatoms or smaller clusters sets one cluster on one vacancy against parts that each have their own. It's far weaker than the binding of an atom that arrives over the perfect sheet, and a negative value doesn't mean that the atoms repel. Its flat form's atoms differ in height by 1.8 Å, so that form isn't a level layer. Its own record lists doubts.", "r²SCAN+rVV10": -1.15, "PBEsol": -1.03, "rev-vdW-DF2": -1.13, "HSE06+D3(BJ)": -1.45}, {"member": "Re", "note": "The lone adatom sits in the cell's one vacancy, so a binding against lone adatoms or smaller clusters sets one cluster on one vacancy against parts that each have their own. It's far weaker than the binding of an atom that arrives over the perfect sheet, and a negative value doesn't mean that the atoms repel. Its flat form's atoms differ in height by 1.5 Å, so that form isn't a level layer. A reacted structure lies 0.9 eV lower in r²SCAN+rVV10. Its own record lists doubts.", "r²SCAN+rVV10": 0.47, "PBEsol": 1.0, "rev-vdW-DF2": 0.89, "HSE06+D3(BJ)": -0.04}, {"member": "Rh", "note": "The lone adatom sits in the cell's one vacancy, so a binding against lone adatoms or smaller clusters sets one cluster on one vacancy against parts that each have their own. It's far weaker than the binding of an atom that arrives over the perfect sheet, and a negative value doesn't mean that the atoms repel. A reacted structure lies 0.9 eV lower in r²SCAN+rVV10. Its own record lists doubts.", "r²SCAN+rVV10": -0.6, "PBEsol": -0.33, "rev-vdW-DF2": -0.49, "HSE06+D3(BJ)": -0.9}, {"member": "Ru", "note": "The lone adatom sits in the cell's one vacancy, so a binding against lone adatoms or smaller clusters sets one cluster on one vacancy against parts that each have their own. It's far weaker than the binding of an atom that arrives over the perfect sheet, and a negative value doesn't mean that the atoms repel. A reacted structure lies 1.2 eV lower in r²SCAN+rVV10. Its own record lists doubts.", "r²SCAN+rVV10": -0.49, "PBEsol": 0.02, "rev-vdW-DF2": -0.1, "HSE06+D3(BJ)": -1.05}, {"member": "Sb", "note": "The lone adatom sits in the cell's one vacancy, so a binding against lone adatoms or smaller clusters sets one cluster on one vacancy against parts that each have their own. It's far weaker than the binding of an atom that arrives over the perfect sheet, and a negative value doesn't mean that the atoms repel. Its flat form's atoms differ in height by 1.3 Å, so that form isn't a level layer. Its own record lists doubts.", "r²SCAN+rVV10": -0.63, "PBEsol": -0.74, "rev-vdW-DF2": -0.6, "HSE06+D3(BJ)": -0.97}, {"member": "Sn", "note": "The lone adatom sits in the cell's one vacancy, so a binding against lone adatoms or smaller clusters sets one cluster on one vacancy against parts that each have their own. It's far weaker than the binding of an atom that arrives over the perfect sheet, and a negative value doesn't mean that the atoms repel. Its flat form's atoms differ in height by 2.0 Å, so that form isn't a level layer. Its own record lists doubts.", "r²SCAN+rVV10": -0.5, "PBEsol": -0.44, "rev-vdW-DF2": -0.42, "HSE06+D3(BJ)": -0.69}, {"member": "Ta", "note": "The lone adatom sits in the cell's one vacancy, so a binding against lone adatoms or smaller clusters sets one cluster on one vacancy against parts that each have their own. It's far weaker than the binding of an atom that arrives over the perfect sheet, and a negative value doesn't mean that the atoms repel. Its flat form's atoms differ in height by 1.2 Å, so that form isn't a level layer. A reacted structure lies 3.7 eV lower in r²SCAN+rVV10. Its own record lists doubts.", "r²SCAN+rVV10": -0.3, "PBEsol": -0.09, "rev-vdW-DF2": -0.18, "HSE06+D3(BJ)": -0.54}, {"member": "Ti", "note": "The lone adatom sits in the cell's one vacancy, so a binding against lone adatoms or smaller clusters sets one cluster on one vacancy against parts that each have their own. It's far weaker than the binding of an atom that arrives over the perfect sheet, and a negative value doesn't mean that the atoms repel. Its flat form's atoms differ in height by 1.1 Å, so that form isn't a level layer. A reacted structure lies 3.5 eV lower in r²SCAN+rVV10. Its own record lists doubts.", "r²SCAN+rVV10": -1.27, "PBEsol": -1.13, "rev-vdW-DF2": -1.19, "HSE06+D3(BJ)": -1.55}, {"member": "W", "note": "The lone adatom sits in the cell's one vacancy, so a binding against lone adatoms or smaller clusters sets one cluster on one vacancy against parts that each have their own. It's far weaker than the binding of an atom that arrives over the perfect sheet, and a negative value doesn't mean that the atoms repel. Its flat form's atoms differ in height by 1.6 Å, so that form isn't a level layer. A reacted structure lies 1.8 eV lower in r²SCAN+rVV10. Its own record lists doubts.", "r²SCAN+rVV10": 0.58, "PBEsol": 0.74, "rev-vdW-DF2": 0.74, "HSE06+D3(BJ)": 0.27}, {"member": "Zn", "note": "The lone adatom sits in the cell's one vacancy, so a binding against lone adatoms or smaller clusters sets one cluster on one vacancy against parts that each have their own. It's far weaker than the binding of an atom that arrives over the perfect sheet, and a negative value doesn't mean that the atoms repel. Its flat form's atoms differ in height by 1.8 Å, so that form isn't a level layer. Its own record lists doubts.", "r²SCAN+rVV10": -0.14, "PBEsol": -0.13, "rev-vdW-DF2": 0.05, "HSE06+D3(BJ)": -0.48}], "agreement": {"margin": 0.04, "all methods": {"on_each_member's_sign": {"agree": 17, "disagree": 4, "too_close_to_tell": 2}, "on_each_pair's_order": {"agree": 187, "disagree": 43, "too_close_to_tell": 23}}, "PBEsol against r²SCAN+rVV10": {"on_each_member's_sign": {"agree": 19, "disagree": 1, "too_close_to_tell": 3}, "on_each_pair's_order": {"agree": 210, "disagree": 20, "too_close_to_tell": 23}, "mean_difference": 0.175, "mean_absolute_difference_as_percent_of_the_mean_size": 36.1, "mean_absolute_difference_in_changes_between_members_as_percent_of_their_mean_size": 36.4}, "rev-vdW-DF2 against r²SCAN+rVV10": {"on_each_member's_sign": {"agree": 19, "disagree": 2, "too_close_to_tell": 2}, "on_each_pair's_order": {"agree": 215, "disagree": 12, "too_close_to_tell": 26}, "mean_difference": 0.135, "mean_absolute_difference_as_percent_of_the_mean_size": 27.1, "mean_absolute_difference_in_changes_between_members_as_percent_of_their_mean_size": 26.8}, "HSE06+D3(BJ) against r²SCAN+rVV10": {"on_each_member's_sign": {"agree": 20, "disagree": 0, "too_close_to_tell": 3}, "on_each_pair's_order": {"agree": 216, "disagree": 15, "too_close_to_tell": 22}, "mean_difference": -0.306, "mean_absolute_difference_as_percent_of_the_mean_size": 57.8, "mean_absolute_difference_in_changes_between_members_as_percent_of_their_mean_size": 24.2}}}, {"quantity": "energy per atom over the bulk metal, in eV", "methods_and_checks": ["Slab DFT in our DFT code, on the lowest flat and heaped clusters that a search with learned potentials and DFT found. Each semilocal method relaxed those, and any hybrid's or VASP's values are single points. A positive binding is a gain. One that breaks or much stretches a bond of the slab counts as reacted, and is used only where no other was found, or where most clusters react. A cluster is heaped if an atom sits on top of others, or stands over 1.2 Å above one and clearly further from the slab, so an upright one counts. Any other is called flat, and can be tilted, puckered or even three-dimensional. Either may be a saddle. This method missed our own marks against measurements. In r²SCAN+rVV10, dimers' binding on metals had a median error of 47% (0.09 eV; always guessing the measured median gives 34%), too strong in 6 of 14, with the right sign in 10 of 11 changes over 0.1 eV. Lone atoms' binding, nearly all on metals, had a median error of 26% (0.53 eV; always guessing the measured median gives 15%), too strong in 21 of 26, with the right sign in 48 of 62 changes over 0.1 eV. Whether the flat cluster of six is the lower gave the observed wetting in 50 of 59 pairs, and wrongly said 'wets' in 9 and 'does not wet' in 0, while guessing that metals alone are wetted gets 50. No nitride, silica or passivated face was among these. The search can miss a form's lowest cluster, and the slab, its mesh or a sheet's cell can be too small. A search of twice the effort from another seed, on 25 random pairs whose surface mostly stays intact, ended over 0.1 eV lower for 8 of 129 structures and as much higher for 1 (by at most 1.2 eV, or 11% of that one's binding against free atoms). It found 6 forms that the first hadn't, and missed 3. With a denser mesh (and a metal one layer thicker) or a wider sheet, the binding per atom of 12 clusters of four against free atoms moved by at most 0.09 eV (2%). Heaped less flat moved by at most 0.11 eV (10% of its mean size), but for one case whose new search missed the lowest heap, by 2.0 eV."], "members": [{"member": "Ag", "note": "Its flat form's atoms differ in height by 1.9 Å, so that form isn't a level layer. Its own record lists doubts.", "r²SCAN+rVV10": 0.99, "PBEsol": 0.98, "rev-vdW-DF2": 0.91}, {"member": "Al", "note": "Its flat form's atoms differ in height by 1.5 Å, so that form isn't a level layer. Its own record lists doubts.", "r²SCAN+rVV10": 0.75, "PBEsol": 0.69, "rev-vdW-DF2": 0.57}, {"member": "Au", "note": "Its own record lists doubts.", "r²SCAN+rVV10": 1.11, "PBEsol": 0.99, "rev-vdW-DF2": 0.91}, {"member": "Cu", "note": "Its flat form's atoms differ in height by 1.5 Å, so that form isn't a level layer. Its own record lists doubts.", "r²SCAN+rVV10": 1.03, "PBEsol": 1.0, "rev-vdW-DF2": 0.95}, {"member": "Fe", "note": "Its flat form's atoms differ in height by 1.2 Å, so that form isn't a level layer. A reacted structure lies 1.2 eV lower in r²SCAN+rVV10. Its own record lists doubts.", "r²SCAN+rVV10": 1.49, "PBEsol": 1.49, "rev-vdW-DF2": 1.44}, {"member": "Ir", "note": "Its own record lists doubts.", "r²SCAN+rVV10": 2.11, "PBEsol": 2.01, "rev-vdW-DF2": 1.99}, {"member": "Mo", "note": "Its flat form's atoms differ in height by 1.6 Å, so that form isn't a level layer. A reacted structure lies 2.5 eV lower in r²SCAN+rVV10. Its own record lists doubts.", "r²SCAN+rVV10": 2.37, "PBEsol": 2.31, "rev-vdW-DF2": 2.25}, {"member": "Nb", "note": "Its flat form's atoms differ in height by 1.1 Å, so that form isn't a level layer. A reacted structure lies 3.1 eV lower in r²SCAN+rVV10. Its own record lists doubts.", "r²SCAN+rVV10": 1.85, "PBEsol": 1.82, "rev-vdW-DF2": 1.86}, {"member": "Ni", "note": "Its own record lists doubts.", "r²SCAN+rVV10": 1.15, "PBEsol": 0.95, "rev-vdW-DF2": 1.04}, {"member": "Pd", "note": "Its flat form's atoms differ in height by 1.6 Å, so that form isn't a level layer. Its own record lists doubts.", "r²SCAN+rVV10": 1.08, "PBEsol": 0.99, "rev-vdW-DF2": 0.99}, {"member": "Pt", "note": "Its flat form's atoms differ in height by 1.8 Å, so that form isn't a level layer. Its own record lists doubts.", "r²SCAN+rVV10": 1.45, "PBEsol": 1.32, "rev-vdW-DF2": 1.34}, {"member": "Re", "note": "Its flat form's atoms differ in height by 1.5 Å, so that form isn't a level layer. A reacted structure lies 0.9 eV lower in r²SCAN+rVV10. Its own record lists doubts.", "r²SCAN+rVV10": 2.77, "PBEsol": 2.66, "rev-vdW-DF2": 2.59}, {"member": "Rh", "note": "A reacted structure lies 0.9 eV lower in r²SCAN+rVV10. Its own record lists doubts.", "r²SCAN+rVV10": 1.66, "PBEsol": 1.56, "rev-vdW-DF2": 1.62}, {"member": "Ru", "note": "A reacted structure lies 1.2 eV lower in r²SCAN+rVV10. Its own record lists doubts.", "r²SCAN+rVV10": 2.29, "PBEsol": 2.32, "rev-vdW-DF2": 2.27}, {"member": "Ta", "note": "Its flat form's atoms differ in height by 1.2 Å, so that form isn't a level layer. A reacted structure lies 3.7 eV lower in r²SCAN+rVV10. Its own record lists doubts.", "r²SCAN+rVV10": 2.33, "PBEsol": 2.23, "rev-vdW-DF2": 2.23}, {"member": "Ti", "note": "Its flat form's atoms differ in height by 1.1 Å, so that form isn't a level layer. A reacted structure lies 3.5 eV lower in r²SCAN+rVV10. Its own record lists doubts.", "r²SCAN+rVV10": 0.98, "PBEsol": 1.01, "rev-vdW-DF2": 1.02}, {"member": "W", "note": "Its flat form's atoms differ in height by 1.6 Å, so that form isn't a level layer. A reacted structure lies 1.8 eV lower in r²SCAN+rVV10. Its own record lists doubts.", "r²SCAN+rVV10": 3.08, "PBEsol": 2.93, "rev-vdW-DF2": 2.84}, {"member": "Zn", "note": "Its flat form's atoms differ in height by 1.8 Å, so that form isn't a level layer. Its own record lists doubts.", "r²SCAN+rVV10": 0.73, "PBEsol": 0.75, "rev-vdW-DF2": 0.52}], "agreement": {"margin": 0.04, "all methods": {"on_each_member's_sign": {"agree": 18, "disagree": 0}, "on_each_pair's_order": {"agree": 133, "disagree": 5, "too_close_to_tell": 15}}, "PBEsol against r²SCAN+rVV10": {"on_each_member's_sign": {"agree": 18, "disagree": 0}, "on_each_pair's_order": {"agree": 133, "disagree": 2, "too_close_to_tell": 18}, "mean_difference": -0.0672, "mean_absolute_difference_as_percent_of_the_mean_size": 4.7, "mean_absolute_difference_in_changes_between_members_as_percent_of_their_mean_size": 9.3}, "rev-vdW-DF2 against r²SCAN+rVV10": {"on_each_member's_sign": {"agree": 18, "disagree": 0}, "on_each_pair's_order": {"agree": 137, "disagree": 2, "too_close_to_tell": 14}, "mean_difference": -0.104, "mean_absolute_difference_as_percent_of_the_mean_size": 6.8, "mean_absolute_difference_in_changes_between_members_as_percent_of_their_mean_size": 10.8}}}]}